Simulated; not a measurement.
{"formula": "Fr2KAl3F12", "space_group": "R-3m", "property": "Bader charges", "method": {"name": "r²SCAN, with Bader's analysis of the density", "program": "our DFT code", "known_error": "In our tests on over 100 crystals, our DFT code's and VASP's mean charges of an element differed by 0.01 e in the median, and by about 0.3 e at most, in perchlorates, where our DFT code's match a calculation with all the electrons."}, "notes": ["A Bader charge is not an oxidation state: in a salt it's usually smaller, and in an alloy it also counts how the atoms share the space.", "Our own script averages the atoms' charges, and gives any maximum of the density on a bond between two like atoms of a non-metal or metalloid to those atoms.", "The values leave out spin–orbit coupling.", "The remaining notes are on the crystal's structure and ground state.", "Nearly all the compounds of Fr from which the hull is built are copies of like elements' compounds, so a missing competing phase is likelier than usual.", "The gap of a halide in r²SCAN is typically 25 to 35% too narrow, by our tests."], "structure": {"cell": {"a": 7.084, "c": 19.149}, "sites": [["Fr", "6c", 0, 0, 0.3829], ["K", "3a", 0, 0, 0], ["Al", "9d", 0.5, 0, 0.5], ["F", "18h", 0.1241, 0.8759, 0.1617], ["F", "18h", 0.1576, 0.8424, 0.7418]], "relaxed_in": "r²SCAN", "starting_structure": "a guess, made by putting other elements into another crystal's structure, with its cell estimated from like compounds, by learned potentials and a fit to DFT's volumes"}, "values": {"mean_charges_e": {"Fr": 0.96, "K": 0.9, "Al": 2.64, "F": -0.9}, "mean_basin_volumes_Å3": {"Fr": 39.1, "K": 18.3, "Al": 3.0, "F": 14.3}}, "ground_state": {"method": "r²SCAN", "program": "our DFT code", "energy_above_hull_meV_per_atom": 0, "magnetic_order": "none"}, "run_times": {"this_property": ["Our DFT code, r²SCAN single point with Bader charges (18 atoms, 162 k-points): 42 s on 4 vCPUs (Intel Xeon)."]}}